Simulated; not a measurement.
{"formula": "NaYSiS4", "space_group": "P2_1", "property": "band gap", "method": {"name": "HSE06, without phonons or spin–orbit coupling, but for the values that name the coupling", "program": "dft", "known_error": "In our tests on 150 semiconductors to which it gave 1 to 4 eV, HSE06 missed the measured gap by 0.3 eV on average, and was up to about 1 eV too narrow in ionic ones."}, "notes": ["Coordinates of k are in the reciprocal axes of the conventional cell."], "values": {"band_gap_eV": 3.76, "gap_type": "indirect", "valence_top_at": "zone-boundary point k = (0.5, 0, −0.5)", "conduction_bottom_at": "zone-boundary point k = (0.5, 0, 0)", "least_direct_gap_eV": 3.83, "least_direct_gap_at": "zone-boundary point k = (0.5, 0, −0.5)", "band_gap_with_spin_orbit_eV": 3.75}, "structure": {"cell": {"a": 6.387, "b": 6.608, "c": 7.822, "beta": 106.34}, "sites": [["Na", "2a", 0.2365, 0, 0.4375], ["Y", "2a", 0.2742, 0.9744, 0.9472], ["Si", "2a", 0.268, 0.4375, 0.1875], ["S", "2a", 0.0642, 0.4219, 0.3548], ["S", "2a", 0.0794, 0.3846, 0.9203], ["S", "2a", 0.466, 0.7023, 0.2225], ["S", "2a", 0.4882, 0.7085, 0.7579]], "relaxed_in": "r²SCAN", "starting_structure": "a guess, made by putting other elements into another crystal's structure, and relaxing or resizing it with learned potentials"}, "ground_state": {"method": "r²SCAN", "program": "dft", "energy_above_hull_meV_per_atom": 0, "band_gap_eV": 3.13, "magnetic_order": "none"}, "notes_on_the_results": {"notes": ["The gap with spin–orbit coupling is HSE06's, less the 0.01 eV that the coupling takes from the gap in r²SCAN on this structure."]}, "run_times": {"this_property": ["HSE06 single point with band energies (14 atoms, 3×3×3 k-mesh, bands at 8 k-points): 19 s on 16 vCPUs (AMD EPYC).", "r²SCAN+SOC single point with band energies (14 atoms, 30 k-points, with a search for the band edges over many further k-points): 36 s on 16 vCPUs (AMD EPYC).", "Together these used 15 vCPU-minutes.", "Of these, the runs added for a study of the band edges with spin–orbit coupling (methods run: r²SCAN+SOC) used 9.6 vCPU-minutes.", "A calculation may also rest on runs that weren't added for it."]}}